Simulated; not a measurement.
{"formula": "GdBe3As3", "space_group": "R-3", "property": "magnetic ground state among collinear orders", "method": {"name": "r²SCAN", "program": "dft", "known_error": "On compounds whose moments are Gd's in our tests, it told rightly whether a magnet has a net moment or is an antiferromagnet in 74 of 88, and gave a net moment to 14 of the 68 antiferromagnets. Its competing phases and elements may have used any of our builds. Put on one zero, their energies agreed within 0.13 meV per atom in nine of ten, but about one magnetic run in fifty ended in another state."}, "notes": ["The moments are spins alone, and a site's is that within a sphere whose radius is about 0.4 of its atom's shortest bond."], "caution": "Some of these results are doubtful; see the notes after them.", "structure": {"cell": {"a": 6.635, "c": 19.994}, "sites": [["Gd", "6c", 0, 0, 0.1663], ["Be", "18f", 0.0011, 0.3307, 0.9584], ["As", "18f", 0.0007, 0.3286, 0.4083]], "relaxed_in": "r²SCAN", "starting_structure": "a guess, made by putting other elements into another crystal's structure, and relaxing or resizing it with learned potentials"}, "values": {"magnetic_order": "antiferromagnetic", "kind_of_order_is_decided_in_this_method": true, "net_moment_μB_per_formula_unit": 0.0, "site_moments_μB": {"Gd": [7.0, -7.0]}, "list_of_orders": [{"order": "the ground state's order (spins opposed in none of the Gd–Gd pairs at 3.83 Å and 1/7 at 6.64 Å)", "energy_meV_per_magnetic_atom": -1.3}, {"order": "parallel spins", "energy_meV_per_magnetic_atom": 0}, {"order": "spins opposed in 1/3 of the Gd–Gd pairs at 3.83 Å and 4/7 at 6.64 Å", "energy_meV_per_magnetic_atom": 0.1}, {"order": "spins opposed in 1/3 of the Gd–Gd pairs at 3.83 Å and 5/7 at 6.64 Å", "energy_meV_per_magnetic_atom": 0.5}, {"order": "spins opposed in all of the Gd–Gd pairs at 3.83 Å and 1/7 at 6.64 Å", "energy_meV_per_magnetic_atom": 2.6}]}, "ground_state": {"method": "r²SCAN", "program": "dft", "energy_above_hull_meV_per_atom": 0}, "notes_on_the_results": {"notes": ["By their coarse meshes of k-points, the list's energies can be several meV off.", "Spins are parallel out to 3.83 Å, and opposed in 1/7 of the Gd–Gd pairs at 6.64 Å and in none at 7.66 Å. The spins form alternating (001) layers, 6.7 Å apart.", "This is the lowest state found from eight collinear starts. The list's distances and energies, per Gd, are from rougher runs with fewer k-points, on the structure relaxed from parallel spins. With the full k-points, and relaxed only where that promised a gain, this state lies 1.1 meV per Gd below parallel spins. Relaxing this order promised next to no gain, so its structure is the one to which the parallel start relaxed. The list leaves out further states, from +0.9 up.", "In r²SCAN, a gap as narrow as this crystal's is often half the real one, or less."]}}